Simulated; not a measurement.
{"property": "segregation of a dopant, solute or vacancy to a planar fault", "host": "BN", "host_structure": "zinc-blende", "fault": "intrinsic stacking fault on (1 1 1)", "guest": "Bi on a site of N, neutral", "series": ["Guests on sites of N at the intrinsic stacking fault on (1 1 1) in zinc-blende BN"], "definition": "A segregation energy is that of the cell with the guest at a site, less that with it at the reference, 10.7 Å from the fault's middle. A negative one means that the fault binds the guest. The record is for this charge alone, which needn't be the stable one.", "method": "r²SCAN in our DFT code, with plane waves and PAW, in a fixed periodic cell of 264 sites, in which the faults lie 23 Å apart and the guest 8.8 Å from its images. The learned potential PET-MAD, which knows no charge, relaxed 24 starts, with the guest or its neighbours pushed off each site. r²SCAN relaxed every atom, from each ideal site, shaken and without symmetry. The plane waves faded out smoothly about a cutoff of 510 eV, with Gaussian smearing of 0.01 eV, and energies are taken to zero width. The k-mesh was 3×3×1, shifted off Γ. Our DFT code's search for lower electronic states ran on each final structure, and included magnetic ones. HSE06 and PBEsol repeated the main sites as single points on r²SCAN's structures, at 480 and 480 eV. The structures were scaled by 0.999 for PBEsol, which brings the pure host to that functional's own volume. There is no spin–orbit coupling, and no vibration or temperature. Neighbours are listed out to 1.91 Å, or to 1.22 times the nearest one's distance if that is more.", "known_errors": "No segregation energy has been checked against a measurement. Wider or longer cells moved ten guests' energies by 0.003 eV (3%) on average, and at most by 0.019. A search with about three times the starts, and harder shakes, changed one of 32 cases drawn at random by over 0.01 eV: an interstitial H, by 0.08. None of those guests had a lone pair.", "segregation_energy_on_the_site_nearest_the_fault's_middle_eV": {"r2SCAN": -0.536, "HSE06": -0.499, "PBEsol": -0.524}, "agreement": "The methods agree on the sign. They span 0.037, or 7% of their mean size.", "sites": [{"height_ang": -0.26, "segregation_energy_eV": {"r2SCAN": -0.536, "HSE06": -0.499, "PBEsol": -0.524}, "r2SCAN": {"without_the_guest": {"stacking": "hexagonal", "neighbours_ang": "3 B at 1.566, 1 B at 1.575", "bader_charge_e": -2.26}, "neighbours_ang": "4 B at 1.972", "move_off_the_site_ang": 0.03, "bader_charge_e": 0.11, "gap_on_a_mesh_that_misses_the_band_edges_eV": 3.2}}, {"height_ang": 1.84, "segregation_energy_eV": {"r2SCAN": -0.336, "HSE06": -0.316, "PBEsol": -0.324}, "r2SCAN": {"without_the_guest": {"stacking": "hexagonal", "neighbours_ang": "3 B at 1.564, 1 B at 1.574", "bader_charge_e": -2.26}, "neighbours_ang": "4 B at 1.967", "move_off_the_site_ang": 0.01, "bader_charge_e": 0.08, "gap_on_a_mesh_that_misses_the_band_edges_eV": 3.16}}, {"height_ang": -2.36, "segregation_energy_eV": {"r2SCAN": -0.13}, "r2SCAN": {"without_the_guest": {"stacking": "cubic", "neighbours_ang": "4 B at 1.564", "bader_charge_e": -2.27}, "neighbours_ang": "4 B at 1.969", "move_off_the_site_ang": 0.01, "bader_charge_e": 0.12, "gap_on_a_mesh_that_misses_the_band_edges_eV": 3.17}}, {"height_ang": 3.93, "segregation_energy_eV": {"r2SCAN": 0.065}, "r2SCAN": {"without_the_guest": {"stacking": "cubic", "neighbours_ang": "4 B at 1.563", "bader_charge_e": -2.26}, "neighbours_ang": "4 B at 1.963", "move_off_the_site_ang": 0.0, "bader_charge_e": 0.09, "gap_on_a_mesh_that_misses_the_band_edges_eV": 3.16}}, {"height_ang": 10.18, "segregation_energy_eV": {"r2SCAN": 0.0}, "r2SCAN": {"without_the_guest": {"stacking": "cubic", "neighbours_ang": "4 B at 1.563", "bader_charge_e": -2.26}, "neighbours_ang": "3 B at 1.963, 1 B at 1.969", "move_off_the_site_ang": 0.0, "bader_charge_e": 0.1, "gap_on_a_mesh_that_misses_the_band_edges_eV": 3.04}}, {"height_ang": -10.7, "role": "the reference", "stands_at_eV": 0.0, "r2SCAN": {"without_the_guest": {"stacking": "cubic", "neighbours_ang": "4 B at 1.563", "bader_charge_e": -2.26}, "neighbours_ang": "3 B at 1.963, 1 B at 1.969", "move_off_the_site_ang": 0.01, "bader_charge_e": 0.1, "gap_on_a_mesh_that_misses_the_band_edges_eV": 3.03}}], "change_in_the_fault's_energy_for_each_percent_of_those_sites_mJ_per_m2": {"about": "It's an estimate for dilute guests spread at random, with no segregation. One part sums the energies on the 4 atomic planes of N nearest the fault, and is uncertain by about 0.6, from the reference alone. The other is from the fault's own stress, as each per cent changes the lattice by +0.639%, taken as alike along all axes.", "r2SCAN": -9.1, "its_parts": {"from_the_sites": -26.6, "from_the_lattice": 17.5}}, "relaxation_volume_at_the_reference_from_the_cell's_pressure_r2SCAN_ang3": 22.6, "clean_fault_r2SCAN": {"energy_mJ_per_m2": 208, "expansion_along_the_normal_ang": 0.037, "volume_for_each_site_ang3": 5.89}, "perfect_crystal_r2SCAN": {"space_group": "F-43m (216)", "unstrained_cell_to_which_the_indices_refer": {"a_ang": 3.61, "b_ang": 3.61, "c_ang": 3.61, "alpha": 90.0, "beta": 90.0, "gamma": 90.0}, "bulk_modulus_at_fixed_shape_and_sites_GPa": 391, "unstrained_gap_eV": 5.0}, "structures_r2SCAN": {"about": "The atoms are those nearest the guest, in Å from it, with z along the fault's normal.", "cell_ang": [[7.657, -4.421, 0.0], [0.0, 8.842, 0.0], [0.0, 0.0, 22.962]], "at_a_height_of_-0.26_ang": ["Bi 0.000 0.000 0.000", "B 0.000 0.000 -1.971", "B 1.595 0.921 0.706", "B 0.000 -1.842 0.706", "B -1.595 0.921 0.706", "N 1.351 2.297 0.042", "N 2.665 0.022 0.042", "N -1.314 -2.319 0.042", "N 1.313 -2.319 0.042", "N -2.665 0.022 0.042", "N -1.351 2.297 0.042", "N 1.327 0.766 -2.200", "N 0.000 -1.533 -2.200", "N -1.327 0.766 -2.200", "B 0.000 0.000 2.704", "N 1.344 0.776 2.237", "N 0.000 -1.552 2.237", "N -1.344 0.776 2.237"], "at_the_reference": ["Bi 0.000 0.000 0.000", "B -1.598 -0.923 0.671", "B 1.598 -0.923 0.671", "B 0.000 1.845 0.671", "B 0.000 0.000 -1.969", "N 1.321 2.314 0.013", "N 2.665 -0.013 0.013", "N -1.344 -2.301 0.013", "N 1.344 -2.301 0.013", "N -2.665 -0.013 0.013", "N -1.321 2.314 0.013", "N 1.327 0.766 -2.205", "N 0.000 -1.533 -2.205", "N -1.327 0.766 -2.205", "N -1.346 -0.777 2.198", "N 1.346 -0.777 2.198", "N 0.000 1.554 2.198"]}, "notes_on_the_results": {"doubts": ["r²SCAN in VASP gave no result, as its run crashed, or ran out of time or memory."]}, "run_times": ["r²SCAN relaxation of the perfect crystal, in our DFT code (2 atoms): 6 s on 8 vCPUs (AMD EPYC).", "r²SCAN relaxation of a fault, with single points of it and of the perfect crystal, in our DFT code (22 atoms): 34 s on 16 vCPUs (AMD EPYC).", "a search of a guest's sites and forms on the learned potential PET-MAD (264 atoms): 329 s on 16 vCPUs (AMD EPYC).", "r²SCAN runs of the wide cell without a guest, in our DFT code, 2 runs (264 atoms): 26 to 66 s each on 16 vCPUs (AMD EPYC, Intel Xeon).", "r²SCAN relaxation and single point of a guest at one site, in our DFT code, 6 runs (264 atoms): 246 to 516 s each on 16 vCPUs (Intel Xeon).", "HSE06 single points on r²SCAN's structures, in our DFT code (264 atoms): 3,998 s on 32 vCPUs (Intel Xeon).", "PBEsol search for the perfect crystal's volume, in our DFT code (2 atoms): 4 s on 8 vCPUs (AMD EPYC).", "PBEsol single points on r²SCAN's structures, in our DFT code, 3 runs (264 atoms): 151 to 212 s each on 16 vCPUs (AMD EPYC 9755)."]}